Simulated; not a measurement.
{"series": "Adsorption of the β-diketones on amorphous SiO₂ with 4.1 F per nm²", "what_changes": "the end groups", "about": "These values are gathered from the members' own records, and the series may have further members that aren't given here. A pair of members is compared in the methods that have both. The methods disagree on it if two put it in opposite orders, each by more than any stated margin, and it's otherwise too close to tell if one is within that margin. Signs are counted likewise. A percentage is null where the mean size is within the margin. Agreement between methods doesn't show that they're right.", "quantities": [{"quantity": "adsorption energy, in eV", "methods_and_checks": ["Plane-wave PAW DFT, with one adsorbate in a periodic slab's cell. A learned potential proposed the poses, r²SCAN+rVV10 relaxed the best, and the other functionals took its lowest structure, which they relaxed again on metals and left as it was elsewhere, so another form may be lower in them. Each value is for the lowest structure found in which the adsorbate stays whole, counted from the clean slab and the free adsorbate, and is negative for binding. A member that reacted in every start, or in effect in its lowest structure, is missing. Reactions weren't searched for and no barrier was calculated, so a member with no remark on a lower product may be only metastable too. Members can also differ in their cell, as each one's coverage shows, and unlike surfaces in their slab's thickness and in how fully they're ended."], "members": [{"member": "Hacac", "note": "0.7 per nm²; no bond to the surface, reaching below the outermost atoms; counted from a metastable form of the clean slab; its class is unchecked against measurements", "r²SCAN+rVV10": -0.78, "rev-vdW-DF2": -0.68, "RPBE-D3": -0.66, "HSE06-D3": -0.81, "ωB97M-V": -0.85}, {"member": "Hhfac", "note": "0.7 per nm²; no bond to the surface, reaching below the outermost atoms; counted from a metastable form of the clean slab; its class is unchecked against measurements", "r²SCAN+rVV10": -0.88, "rev-vdW-DF2": -0.69, "RPBE-D3": -0.54, "HSE06-D3": -0.73, "ωB97M-V": -0.9}, {"member": "Hthd", "note": "0.7 per nm²; no bond to the surface, reaching below the outermost atoms; counted from a metastable form of the clean slab; its class is unchecked against measurements", "r²SCAN+rVV10": -0.79, "rev-vdW-DF2": -0.7, "RPBE-D3": -0.76, "HSE06-D3": -0.87, "ωB97M-V": -0.86}], "agreement": {"margin": 0.05, "all methods": {"on_each_member's_sign": {"agree": 3, "disagree": 0}, "on_each_pair's_order": {"agree": 0, "disagree": 2, "too_close_to_tell": 1}}, "rev-vdW-DF2 against r²SCAN+rVV10": {"on_each_member's_sign": {"agree": 3, "disagree": 0}, "on_each_pair's_order": {"agree": 0, "disagree": 0, "too_close_to_tell": 3}, "mean_difference": 0.127, "mean_absolute_difference_as_percent_of_the_mean_size": 15.5, "mean_absolute_difference_in_changes_between_members_as_percent_of_their_mean_size": 100.0}, "RPBE-D3 against r²SCAN+rVV10": {"on_each_member's_sign": {"agree": 3, "disagree": 0}, "on_each_pair's_order": {"agree": 0, "disagree": 2, "too_close_to_tell": 1}, "mean_difference": 0.163, "mean_absolute_difference_as_percent_of_the_mean_size": 20.0, "mean_absolute_difference_in_changes_between_members_as_percent_of_their_mean_size": 310.0}, "HSE06-D3 against r²SCAN+rVV10": {"on_each_member's_sign": {"agree": 3, "disagree": 0}, "on_each_pair's_order": {"agree": 0, "disagree": 2, "too_close_to_tell": 1}, "mean_difference": 0.0133, "mean_absolute_difference_as_percent_of_the_mean_size": 10.6, "mean_absolute_difference_in_changes_between_members_as_percent_of_their_mean_size": 230.0}, "ωB97M-V against r²SCAN+rVV10": {"on_each_member's_sign": {"agree": 3, "disagree": 0}, "on_each_pair's_order": {"agree": 0, "disagree": 0, "too_close_to_tell": 3}, "mean_difference": -0.0533, "mean_absolute_difference_as_percent_of_the_mean_size": 6.5, "mean_absolute_difference_in_changes_between_members_as_percent_of_their_mean_size": 50.0}}}]}